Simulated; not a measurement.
{"property": "nucleation of a metal on a surface: a small cluster, flat against heaped", "metal": "Ir", "atoms": 2, "substrate": "bare ZrN(100)", "series": ["Ir clusters on bare ZrN(100), by the number of atoms", "Clusters of 2 atoms on bare ZrN(100), by the metal", "Clusters of 2 Ir atoms, by the substrate"], "slab": "The slab was cut from the bulk crystal, with 4 atomic layers. The lowest 2 are held at the bulk's places. Its cell has 104 atoms. ", "method": "Plane-wave PAW DFT, with a dipole correction, a 3×3 k-mesh and 0.15 eV of Gaussian smearing, from which the energies are extrapolated to none. r²SCAN+rVV10 (cutoff 570 eV) chose the structures. RPBE (510 eV) and PBEsol (510 eV) relaxed those again wherever they give a value, with no wider search. All are on r²SCAN+rVV10's lattice. In the DFT code each final energy had a search for lower electronic states with collinear spins, which doesn't try every magnetic order. There is no spin–orbit, zero-point or thermal term, and no vibrations were calculated. The free atom is in each method's lowest state, which needn't be the real atom's.", "search": "The learned potentials PET-MAD-S v1.6.0 and PET-OMat-S v1.0.0 (with D3) and a third one relaxed 350 random, grown and altered starts, and any that split or came within 4.3 Å of its periodic image was dropped. r²SCAN+rVV10 at 450 eV on a 2×2 k-mesh shifted off Γ began to relax 7 of their low structures, and went on with 3, of which 2 had the full settings. A potential also chose some of the relaxations' steps, but every structure here ends on DFT's own forces (at most 0.06 eV/Å, or 0.08 in the other relaxed methods).", "definitions": "A cluster is heaped if an atom sits on top of others, or stands over 1.2 Å above one and clearly further from the slab, so an upright one counts. Any other is called flat, and can be tilted, puckered or even three-dimensional. Either may be a saddle. One under which a bond of the slab has parted counts apart, as reacted. Reactions, alloying and defects weren't searched for. But for their difference, the energies are of the lower of flat and heaped, and a positive binding is a gain.", "known_errors": "This method missed our own marks against measurements. In r²SCAN+rVV10, dimers' binding on metals had a median error of 47% (0.09 eV; always guessing the measured median gives 34%), too strong in 6 of 14, with the right sign in 10 of 11 changes over 0.1 eV. Lone atoms' binding, nearly all on metals, had a median error of 26% (0.53 eV; always guessing the measured median gives 15%), too strong in 21 of 26, with the right sign in 48 of 62 changes over 0.1 eV. Whether the flat cluster of six is the lower gave the observed wetting in 50 of 59 pairs, and wrongly said 'wets' in 9 and 'does not wet' in 0, while guessing that metals alone are wetted gets 50. No nitride, silica or passivated face was among these. A search of twice the effort from another seed, on 25 random pairs of this sort, ended over 0.1 eV lower for 8 of 129 structures and as much higher for 1 (by at most 1.2 eV, or 11% of that one's binding against free atoms). It found 6 forms that the first hadn't, and missed 3. With a denser mesh (and a metal one layer thicker) or a wider sheet, the binding per atom of 12 clusters of four against free atoms moved by at most 0.09 eV (2%). Heaped less flat moved by at most 0.11 eV (10% of its mean size), but for one case whose new search missed the lowest heap, by 2.0 eV.", "doubts": ["Some of these results are doubtful; see the notes after them."], "energies_eV": {"heaped less flat, for the whole cluster (positive if flat is lower)": {"r²SCAN+rVV10": 1.71, "RPBE": 1.15, "PBEsol": 2.0}, "binding per atom, against lone adatoms": {"r²SCAN+rVV10": 0.29, "RPBE": 0.28, "PBEsol": 0.47}, "binding of the last atom, against a lone adatom": {"r²SCAN+rVV10": 0.58, "RPBE": 0.57, "PBEsol": 0.95}, "energy per atom over the bulk metal": {"r²SCAN+rVV10": 1.54, "RPBE": 1.42, "PBEsol": 1.72}, "binding per atom, against free atoms": {"r²SCAN+rVV10": 6.04, "RPBE": 5.11, "PBEsol": 6.66}}, "agreement_on_the_sign": {"heaped less flat, for the whole cluster (positive if flat is lower)": "all 3 methods agree", "binding per atom, against lone adatoms": "all 3 methods agree"}, "structures_in_r²SCAN+rVV10": {"surface_cell_ang": [[11.67, 0.0], [0.0, 11.67]], "flat": {"shape": "a line", "raised_atoms": 0, "distances_between_neighbours_ang": [2.64], "each_atom's_nearest_in_the_slab_ang": ["N 1.97", "N 1.97"], "heights_over_the_clean_slab's_highest_atom_but_H_ang": [1.69, 1.69], "largest_move_of_a_slab_atom_but_H_ang": 0.26, "bader_charge_e": -1.56, "atoms'_Hirshfeld_moments_muB": [0.3, 0.3], "moment_of_the_cell_muB": 0.3, "work_function_eV": 3.31, "binding_within_the_cluster_lifted_off_and_frozen_eV": 3.03, "binding_of_that_frozen_cluster_to_the_slab_eV": 9.04, "distance_to_its_periodic_image_ang": 9.6, "atoms_from_its_middle_ang": ["Ir 1.10 -0.73 0.00", "Ir -1.10 0.73 0.00"], "nearest_slab_atoms_ang": ["N 1.39 -0.92 -1.94", "N -1.40 0.93 -1.94", "Zr 0.93 1.40 -1.68", "Zr -0.94 -1.40 -1.68", "Zr 1.81 -3.15 -1.73", "Zr 3.61 -0.46 -1.73", "Zr -1.82 3.16 -1.73", "Zr -3.62 0.46 -1.73"]}, "heaped": {"shape": "a line", "raised_atoms": 1, "distances_between_neighbours_ang": [2.31], "each_atom's_nearest_in_the_slab_ang": ["N 4.32", "N 2.02"], "heights_over_the_clean_slab's_highest_atom_but_H_ang": [4.01, 1.7], "largest_move_of_a_slab_atom_but_H_ang": 0.31, "bader_charge_e": -1.22, "atoms'_Hirshfeld_moments_muB": [1.4, 0.0], "moment_of_the_cell_muB": 1.3, "work_function_eV": 3.45, "binding_within_the_cluster_lifted_off_and_frozen_eV": 3.93, "binding_of_that_frozen_cluster_to_the_slab_eV": 6.43, "distance_to_its_periodic_image_ang": 11.7, "atoms_from_its_middle_ang": ["Ir -0.02 0.03 1.15", "Ir 0.02 -0.03 -1.15"], "nearest_slab_atoms_ang": ["N 0.02 -0.04 -3.17", "Zr -0.42 2.20 -2.87", "Zr -2.21 -0.49 -2.87", "Zr 2.26 0.41 -2.87", "Zr 0.47 -2.27 -2.87"]}}, "lone_adatom": {"binding_against_the_free_atom_eV": {"r²SCAN+rVV10": 5.75, "RPBE": 4.83, "PBEsol": 6.19}, "in_r²SCAN+rVV10": {"each_atom's_nearest_in_the_slab_ang": ["N 2.02"], "heights_over_the_clean_slab's_highest_atom_but_H_ang": [1.71], "largest_move_of_a_slab_atom_but_H_ang": 0.31, "bader_charge_e": -1.05, "atoms'_Hirshfeld_moments_muB": [0.9], "moment_of_the_cell_muB": 0.9, "work_function_eV": 3.02}}, "free_atom's_unpaired_electrons": {"r²SCAN+rVV10": 3.0, "RPBE": 3.0, "PBEsol": 3.0}, "bulk_metal_cohesive_energy_eV": {"r²SCAN+rVV10": 7.58, "RPBE": 6.53, "PBEsol": 8.38}, "clean_slab_in_r²SCAN+rVV10": {"work_function_eV": 2.29}, "notes_on_the_results": {"doubts": ["The program questioned the state or energy of the heaped cluster in r²SCAN+rVV10 (density_in_vacuum) and the heaped cluster in RPBE (density_in_vacuum)."]}, "run_times": ["relaxations with a learned potential, and not DFT, 4 runs (105 to 106 atoms): 1 to 8 s each on one shared H100.", "search for a cluster's structures on the learned potential PET-MAD-S v1.6.0, 2 runs (105 to 106 atoms): 265 to 484 s each on 8 vCPUs (AMD EPYC).", "search for a cluster's structures on the learned potential PET-OMat-S v1.0.0, 2 runs (105 to 106 atoms): 156 to 393 s each on 8 vCPUs (AMD EPYC).", "r²SCAN+rVV10 points of a first look at a cluster, in the DFT code, 5 runs (105 to 106 atoms): 127 to 694 s each on 16 vCPUs (AMD EPYC, Intel Xeon).", "r²SCAN+rVV10 points of a first look at a cluster (first steps chosen on PET-OMat-S v1.0.0, corrected to them), in the DFT code, 2 runs (106 atoms): 323 to 430 s each on 16 vCPUs (AMD EPYC, Intel Xeon).", "r²SCAN+rVV10 points of a first look at a cluster (first steps chosen on PET-MAD-S v1.6.0, corrected to them), in the DFT code, 2 runs (105 to 106 atoms): 148 to 176 s each on 16 vCPUs (AMD EPYC).", "r²SCAN+rVV10 points that relax a cluster (first steps chosen on PET-OMat-S v1.0.0, corrected to them), in the DFT code (106 atoms): 941 s on 16 vCPUs (Intel Xeon).", "r²SCAN+rVV10 points that relax a cluster, with the search for lower states (first steps chosen on PET-OMat-S v1.0.0, corrected to them), in the DFT code, 2 runs (106 atoms): 1,298 to 1,463 s each on 32 vCPUs (AMD EPYC, Intel Xeon).", "RPBE points that relax a cluster, with the search for lower states (first steps chosen on PET-OMat-S v1.0.0, corrected to them), in the DFT code, 2 runs (106 atoms): 388 to 569 s each on 32 vCPUs (AMD EPYC).", "PBEsol points that relax a cluster, with the search for lower states (first steps chosen on PET-OMat-S v1.0.0, corrected to them), in the DFT code, 2 runs (106 atoms): 284 to 1,580 s each on 32 vCPUs (AMD EPYC, Intel Xeon).", "r²SCAN+rVV10 single points of a cluster lifted off its slab, with the search for lower states, in the DFT code, 2 runs (2 atoms): 164 to 247 s each on 8 vCPUs (AMD EPYC, Intel Xeon).", "r²SCAN+rVV10 relaxation of a clean slab (104 atoms): 687 s on 16 vCPUs (AMD EPYC).", "test of whether clusters break a slab's bonds, on the learned potential PET-MAD-S v1.6.0 (108 atoms): 174 s on 4 vCPUs (AMD EPYC).", "test of whether clusters break a slab's bonds, on the learned potential PET-OMat-S v1.0.0 (108 atoms): 142 s on 4 vCPUs (AMD EPYC).", "drawing of a cluster's random starts, 14 runs (105 to 110 atoms): 2 to 5 s each on 4 vCPUs (AMD EPYC).", "r²SCAN+rVV10 points that relax a cluster, with the search for lower states, in the DFT code (105 atoms): 843 s on 32 vCPUs (AMD EPYC).", "RPBE relaxation of a clean slab, 2 runs (104 atoms): 42 to 784 s each on 16 vCPUs (AMD EPYC).", "RPBE points that relax a cluster, with the search for lower states, in the DFT code (105 atoms): 226 s on 32 vCPUs (AMD EPYC).", "PBEsol relaxation of a clean slab, 2 runs (104 atoms): 45 to 915 s each on 16 vCPUs (AMD EPYC).", "PBEsol points that relax a cluster, with the search for lower states, in the DFT code (105 atoms): 461 s on 32 vCPUs (AMD EPYC).", "r²SCAN+rVV10 single point of a clean slab, with the search for lower states, in the DFT code (104 atoms): 2,526 s on 16 vCPUs (Intel Xeon).", "r²SCAN+rVV10 states of a free atom in the DFT code (1 atoms): 242 s on 8 vCPUs (AMD EPYC).", "r²SCAN+rVV10 relaxation of a bulk metal in the DFT code (1 atoms): 12 s on 8 vCPUs (AMD EPYC).", "RPBE single point of a clean slab, with the search for lower states, in the DFT code (104 atoms): 380 s on 16 vCPUs (AMD EPYC).", "RPBE states of a free atom in the DFT code (1 atoms): 68 s on 8 vCPUs (AMD EPYC).", "RPBE relaxation of a bulk metal in the DFT code (1 atoms): 8 s on 8 vCPUs (AMD EPYC).", "PBEsol single point of a clean slab, with the search for lower states, in the DFT code (104 atoms): 379 s on 16 vCPUs (AMD EPYC).", "PBEsol states of a free atom in the DFT code (1 atoms): 33 s on 8 vCPUs (AMD EPYC).", "PBEsol relaxation of a bulk metal in the DFT code (1 atoms): 8 s on 8 vCPUs (AMD EPYC)."]}